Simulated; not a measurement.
{"series": "Selective deposition: each precursor on a layer of BuSH [butanethiol] on amorphous HfO₂ with 6.7 F per nm²", "what_changes": "the precursor", "about": "These values are gathered from the members' own records, and the series may have further members that aren't given here. A pair of members is compared in the methods that have both. The methods disagree on it if two put it in opposite orders, each by more than any stated margin, and it's otherwise too close to tell if one is within that margin. Signs are counted likewise. A percentage is null where the mean size is within the margin. Agreement between methods doesn't show that they're right.", "quantities": [{"quantity": "the whole precursor's adsorption energy on the full layer, in eV", "methods_and_checks": ["Plane-wave PAW DFT on slabs in the DFT code. Learned potentials proposed the structures, r²SCAN+rVV10 converged them, and any other method is a single point on those. Energies have no zero-point terms. Each member has the fastest of its searched reactions, by transition-state theory at 250 °C and 10 Pa, so the sort can change along the series. A product can fall back until its by-product leaves, or until a further step uses it up, which is assumed to take a second. An H atom that splits off an arriving molecule on a metal is assumed not to return. The layer is one packing in a small periodic cell, on an ideal slab, and a missing molecule repeats in every cell. A real layer has a range of gaps, and boundaries and dirt, and can spread aside to make room. A co-reactant can also change it, as by hydrolysing a silane's remaining ligands. So these numbers don't say whether a real film grows. No barrier in a layer has been checked against a measurement. Forty cases on layers were searched again, from another seed and with twice the effort. In r²SCAN+rVV10, 76 bound states moved by 0.06 eV on average (5% of the binding), and three were lower by 0.2 to 0.9 eV. 126 reactions' tops moved by 0.15 eV (13% of their mean distance from the gas's level): 12 were lower by 0.2 to 1.3 eV, and 14 higher by 0.2 to 1.0. So the fastest rate at 250 °C moved over a hundredfold on 17 of 75 faces. Both searches share their potentials and their rules for sites, and can miss the same path. These are calculated steps on ideal slabs, and no forecast of whether or where a film grows, even where the methods agree. A rule that we built on such steps called 22 of 50 published cases of selective deposition rightly (44%), where always saying “no selectivity” gets 25."], "members": [{"member": "Hf(NMe₂)₄ [tetrakis(dimethylamido)hafnium]", "r²SCAN+rVV10": -0.91, "rev-vdW-DF2": -0.78, "optB88-vdW": -1.18, "HSE06-D3(BJ)": -0.92, "ωB97M-V": -1.07}, {"member": "HfCl₄ [hafnium tetrachloride]", "r²SCAN+rVV10": -1.36, "rev-vdW-DF2": -1.16, "optB88-vdW": -1.35, "HSE06-D3(BJ)": -1.6, "ωB97M-V": -1.45}, {"member": "MoCl₅ [molybdenum pentachloride]", "r²SCAN+rVV10": -0.77, "rev-vdW-DF2": -0.7, "optB88-vdW": -0.96, "HSE06-D3(BJ)": -0.8}, {"member": "MoO₂Cl₂ [dichlorodioxomolybdenum]", "r²SCAN+rVV10": -0.98, "rev-vdW-DF2": -0.85, "optB88-vdW": -0.99, "HSE06-D3(BJ)": -1.19}, {"member": "Ru(tmm)(CO)₃ [tricarbonyl(trimethylenemethane)ruthenium]", "r²SCAN+rVV10": -0.69, "rev-vdW-DF2": -0.6, "optB88-vdW": -0.88, "HSE06-D3(BJ)": -0.69, "ωB97M-V": -0.76}]}, {"quantity": "the energy of the fastest reaction's top on the full layer, from the reactants, in eV"}, {"quantity": "the whole precursor's adsorption energy on the layer with one molecule missing, in eV", "methods_and_checks": ["Plane-wave PAW DFT on slabs in the DFT code. Learned potentials proposed the structures, r²SCAN+rVV10 converged them, and any other method is a single point on those. Energies have no zero-point terms. Each member has the fastest of its searched reactions, by transition-state theory at 250 °C and 10 Pa, so the sort can change along the series. A product can fall back until its by-product leaves, or until a further step uses it up, which is assumed to take a second. An H atom that splits off an arriving molecule on a metal is assumed not to return. The layer is one packing in a small periodic cell, on an ideal slab, and a missing molecule repeats in every cell. A real layer has a range of gaps, and boundaries and dirt, and can spread aside to make room. A co-reactant can also change it, as by hydrolysing a silane's remaining ligands. So these numbers don't say whether a real film grows. No barrier in a layer has been checked against a measurement. Forty cases on layers were searched again, from another seed and with twice the effort. In r²SCAN+rVV10, 76 bound states moved by 0.06 eV on average (5% of the binding), and three were lower by 0.2 to 0.9 eV. 126 reactions' tops moved by 0.15 eV (13% of their mean distance from the gas's level): 12 were lower by 0.2 to 1.3 eV, and 14 higher by 0.2 to 1.0. So the fastest rate at 250 °C moved over a hundredfold on 17 of 75 faces. Both searches share their potentials and their rules for sites, and can miss the same path. These are calculated steps on ideal slabs, and no forecast of whether or where a film grows, even where the methods agree. A rule that we built on such steps called 22 of 50 published cases of selective deposition rightly (44%), where always saying “no selectivity” gets 25."], "members": [{"member": "Hf(NMe₂)₄ [tetrakis(dimethylamido)hafnium]", "r²SCAN+rVV10": -0.82, "rev-vdW-DF2": -0.69, "optB88-vdW": -1.08, "HSE06-D3(BJ)": -0.87, "ωB97M-V": -0.92}, {"member": "HfCl₄ [hafnium tetrachloride]", "r²SCAN+rVV10": -1.22, "rev-vdW-DF2": -0.99, "optB88-vdW": -1.26, "HSE06-D3(BJ)": -1.35, "ωB97M-V": -1.31}, {"member": "MoCl₅ [molybdenum pentachloride]", "r²SCAN+rVV10": -1.09, "rev-vdW-DF2": -0.9, "optB88-vdW": -1.21, "HSE06-D3(BJ)": -1.21}, {"member": "MoO₂Cl₂ [dichlorodioxomolybdenum]", "r²SCAN+rVV10": -1.13, "rev-vdW-DF2": -0.82, "optB88-vdW": -1.09, "HSE06-D3(BJ)": -1.12, "ωB97M-V": -1.09}, {"member": "Ru(tmm)(CO)₃ [tricarbonyl(trimethylenemethane)ruthenium]", "r²SCAN+rVV10": -0.78, "rev-vdW-DF2": -0.64, "optB88-vdW": -0.95, "HSE06-D3(BJ)": -0.77, "ωB97M-V": -0.85}]}, {"quantity": "the energy of the fastest reaction's top on the layer with one molecule missing, from the reactants, in eV"}]}